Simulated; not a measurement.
{"formula": "KBa3RuO6", "space_group": "R-3c", "property": "magnetic ordering temperature, exchange couplings and magnons", "method": {"name": "r²SCAN fit to collinear orders' energies, with a classical Monte Carlo", "program": "The DFT code and UppASD 6.0.2", "known_error": "On insulators in our tests, it came within a quarter of the measured ordering temperature for 8 of 17, and was mostly too high."}, "notes": ["The couplings are from the energies of collinear orders, with the relaxed crystal held. 10 runs were made, in cells of up to 44 atoms. The k-meshes have 16 to 32 points.", "The magnons are from linear spin-wave theory without anisotropy.", "The Curie–Weiss temperature is much rougher than an ordering temperature, and can have the wrong sign where couplings compete.", "A coupling's neighbours are the number of such pairs that an atom of its first site has, on average.", "With the same couplings, quantum spins S would have mean-field and Curie–Weiss temperatures (S + 1)/S times as large as these classical ones.", "The remaining notes are on the crystal's structure and ground state.", "r²SCAN can choose the wrong magnetic order, or give one to a crystal that really has none."], "caution": "The crystal's structure or ground state is in some doubt; see the notes after the results.", "structure": {"cell": {"a": 10.072, "c": 12.684}, "sites": [["K", "6a", 0, 0, 0.25], ["Ba", "18e", 0.3596, 0, 0.25], ["Ru", "6b", 0, 0, 0], ["O", "36f", 0.0186, 0.171, 0.4101]], "relaxed_in": "r²SCAN", "starting_structure": "a guess, made by putting other elements into another crystal's structure, and relaxing or resizing it with learned potentials"}, "values": {"neel_temperature_K": 28, "mean_field_temperature_K": 36, "curie_weiss_temperature_K": -36, "model_keeps_the_order": true, "magnon_bandwidth_meV": 6.3, "fastest_magnon_speed_km_per_s": 3.6, "mean_spins_with_what_they_induce_μB": {"Ru": 3.0}, "chief_couplings": [{"pair": "Ru–Ru", "distance_Å": 6.19, "neighbours": 6, "spins": "opposed", "J_meV": -1.3}, {"pair": "Ru–Ru", "distance_Å": 6.34, "neighbours": 2, "spins": "opposed", "J_meV": -0.8}]}, "ground_state": {"method": "r²SCAN", "program": "dft", "energy_above_hull_meV_per_atom": 0, "magnetic_order": "antiferromagnetic"}, "notes_on_the_results": {"notes": ["They are fitted to E = −Σ J e·e over pairs of unit vectors, so a positive J favours parallel spins. There are 3 couplings, out to 7.2 Å, which take in those of longer bonds. Of the couplings, 1 is too small to tell from none, and taken as none. The fit misses the energies by 0.04 meV per spin, where those energies span 9.4 meV per spin.", "All of one atom's couplings add up to: Ru +9.40 meV. In such a sum each counts as positive where it favours this order. In the model, parallel spins lie 9.4 meV per spin above this order, with the structure held.", "In the model this order is stable against every small turn, so no spiral, canting or other order lies lower.", "The remaining notes are on the crystal's structure and ground state.", "Without a U, the gap in r²SCAN of a compound with moments on an open d shell can be several times too narrow.", "The ground state leaves out spin–orbit coupling, which is strong on Ru, and can change or remove the moments, and with them the order and any gap."]}, "run_times": {"this_property": ["r²SCAN single point, 2 runs (22 atoms, 32 k-points, spin-polarised): 40 s each on 4 vCPUs (Intel Xeon).", "r²SCAN single point, 8 runs (44 atoms, 16 k-points, spin-polarised): 14 to 26 s each on 16 vCPUs (Intel Xeon), summing to 2.5 min.", "UppASD, classical Heisenberg Monte Carlo temperature scan with the model's ground state and spin waves (2 spins and 8 couplings per cell, supercells of some thousands of spins): 16 s on 16 vCPUs (AMD EPYC).", "Together these used 50 vCPU-minutes."]}}